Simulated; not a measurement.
{"formula": "Cs2ThAt6", "space_group": "Fm-3m", "property": "effective masses", "method": {"name": "r²SCAN+rVV10 without spin–orbit coupling or phonons, as the bare bands' conductivity masses, averaged over each edge's carriers at 300 K", "program": "The DFT code and BoltzTraP2 26.3.1", "known_error": "We have no test on the bands of thorium, whose masses depend strongly on the functional."}, "notes": ["The distance to the next band is the least at one k-point, among the states within 0.1 eV of the edge.", "Spin–orbit coupling splits a degenerate valence top, and in our tests on nine cubic crystals made the holes' density-of-states mass 1.8 times lighter.", "In reality an actinide's 5f bands are much changed by spin–orbit coupling and by correlation, which are left out, so the figures for any edge that is made of them are only a rough guide.", "The remaining notes are on the crystal's structure and ground state.", "Nearly all the compounds of At from which the hull is built are copies of like elements' compounds, so a missing competing phase is likelier than usual.", "Spin–orbit coupling, left out unless a result names it, is strong in At. In our r²SCAN tests it raised four astatides' formation energies by 0.2 eV per At atom, lowered KAtF₄'s by as much, and narrowed the astatides' gaps by up to 0.9 eV.", "The gap in r²SCAN+rVV10 is typically 20 to 30% too narrow, by our tests.", "With spin–orbit coupling a gap in r²SCAN+rVV10 is usually too narrow, so it needn't be nearer the real one than the gap without."], "values": {"electron_mass_mₑ": 3.0, "electron_density_of_states_mass_mₑ": 5.8, "effective_density_of_conduction_states_at_300_K_per_cm3": 3.5e+20, "conduction_bottom_at": "Γ", "distance_to_the_next_conduction_band_eV": 0.0, "hole_mass_mₑ": 0.96, "hole_density_of_states_mass_mₑ": 4.0, "effective_density_of_valence_states_at_300_K_per_cm3": 2e+20, "valence_top_at": "Γ", "distance_to_the_next_valence_band_eV": 0.0}, "structure": {"cell": {"a": 12.225}, "sites": [["Cs", "8c", 0.25, 0.25, 0.25], ["Th", "4a", 0, 0, 0], ["At", "24e", 0.2577, 0, 0]], "relaxed_in": "r²SCAN+rVV10", "starting_structure": "a guess, made by putting other elements into another crystal's structure, with its cell estimated from like compounds, by learned potentials and a fit to DFT's volumes"}, "ground_state": {"method": "r²SCAN+rVV10", "program": "dft", "energy_above_hull_meV_per_atom": 0, "magnetic_order": "none"}, "notes_on_the_results": {"notes": ["Three bands meet at the conduction bottom, to within 5 meV.", "Three bands meet at the valence top, to within 5 meV."]}, "run_times": {"this_property": ["r²SCAN+rVV10 single point with band energies (9 atoms, 3×3×3 k-mesh, bands at 10 k-points): 32 s on 4 vCPUs (Intel Xeon).", "r²SCAN+rVV10 single point with band energies, 5 runs (9 atoms, 3×3×3 k-mesh): from 16 s (bands at 57 k-points) to 69 s (bands at 320 k-points) on 16 vCPUs (Intel Xeon), summing to 3.6 min.", "BoltzTraP2, band interpolation and Boltzmann transport (9 atoms, 17 bands, 246 irreducible k-points): 11 s on 4 vCPUs (AMD EPYC).", "Together these used 61 vCPU-minutes."]}}